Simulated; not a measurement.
{"material": "P6₃/mmc Ti₂GaN(0001) on P6₃mc CdSe(0001)A", "family": "metals on semiconductors and insulators", "design": {"substrate": "CdSe", "film": "Ti2GaN", "fit": 1}, "method": "One abrupt interface between two stoichiometric slabs in vacuum, at 0 K, with the film strained to the substrate. Indices are on the axes of each space group's standard setting. Each crystal was relaxed beforehand in r²SCAN+rVV10 in VASP. The learned potential PET-MAD ranked its faces and endings, and with D3 chose the arrangement, and but for magnetic metals and some other magnets set the film's thinning and inner displacements and each slab's far face, which DFT holds as they are. r²SCAN+rVV10 in our DFT code (PAW, 480 eV, dipole correction) relaxed up to 6 Å on each side of the interface, and the same atoms of each slab alone, for up to three pairs of endings. The values are those of the pair with the highest work of separation less the cost of its two cuts, which is the potential's less what the bare slabs gain in DFT. Band edges are those of the unstrained bulk crystals in HSE06, plus any spin–orbit shift from r²SCAN in VASP, lined up by the atoms' potentials in each slab's middle, and followed to the interface along any field there.", "check_against_measurements": {"summary": "The barriers were compared with published measurements on 249 pairs, whatever face was measured and with a pair's two barriers related by its measured gap, and were 0.45 eV off for electrons and 0.53 for holes (root mean square), with the largest misses on wide gaps. Their differences between two substrates under one metal beat predicting none, though for electrons only narrowly without the gaps of over 5 eV, but those between two metals on one substrate didn't: they were 0.44 eV off against 0.38, though 70% of those measured at 0.2 eV or more had the right sign. The works were compared with those of 62 pairs, mostly from liquid drops on ceramics or glass and then raised by 28% (the median by which the solid metals' calculated surface energies exceed their liquids' measured surface tensions), and were 0.76 J/m² too high on average, most of all on nitrides, SiC and diamond, and their differences were worse than predicting none (1.04 against 0.54 J/m²). The dipole is unchecked. Where two metals' barriers were calculated to differ by 0.65 eV or more, the measured difference was typically a third of that, so a ranking of metals is the calculation's, and may not hold in real contacts. The 25 electron barriers that were calculated at 0.6 eV or less, with 1.5 eV or more for holes, were 0.5 eV too low on average. About a fifth of the library was added after this comparison: most of its magnets, ordered alloys and semimetals, every crystal of over 24 atoms, and those with Pr, Nd or a noble gas. Eleven electron barriers with those metals, seven of them Cr's, were then 0.77 eV off, or 0.43 without Cr on BN, which was 2.2 eV too low. Three more were stopped unfinished.", "properties": {"electron barrier": {"bar": "missed, with an error in a change of substrate of 0.63 eV, against a bar of 0.40 and 1.31 for predicting no change", "least_change_taken_as_resolved": "0.65 eV"}, "hole barrier": {"bar": "missed, with an error in a change of substrate of 0.80 eV, against a bar of 0.40 and 1.71 for predicting no change", "least_change_taken_as_resolved": "0.8 eV"}}, "failed": {"a barrier's change between two metals on one substrate": "an error of 0.44 eV, against a bar of 0.40 and 0.38 for predicting no change", "work of separation": "an error in a change of 1.04 J/m², against a bar of 0.45 and 0.54 for predicting no change"}}, "known_limit": "Against measurements of liquid metals on crystals with a gap, this method's works of separation did worse than predicting no change. They are those of ideal, clean faces, and can be many times the measured ones, above all on diamond, SiC and nitrides.", "warnings": ["Nothing tests how far the two crystals would react in time, or whether this interface could be grown. Other faces, endings or oxygen contents can give very different values."], "caution": "Some of these results are doubtful; see the notes after them.", "substrate": {"formula": "CdSe", "space_group": "P6_3mc", "lattice_lengths_A": [4.328, 4.328, 7.049], "face": "(0001)A", "cells_in_the_ending": 4, "outer_planes_before_relaxing": "Cd₃, Se₄ at 0.9 Å", "on_the_relaxed_bare_face": "each element's outermost atom lies at a depth of 0.0 Å for Se and 0.0 Å for Cd", "hse06_gap_eV": 1.46, "r2scan_rvv10_gap_without_spin_orbit_coupling_eV": 1.08, "spin_orbit_coupling_included": true, "bare_ionisation_energy_eV": 5.75, "bare_electron_affinity_eV": 4.29}, "film": {"formula": "Ti2GaN", "space_group": "P6_3/mmc", "lattice_lengths_A": [2.993, 2.993, 13.243], "face": "(0001)", "cells_in_the_ending": 1, "outer_planes_before_relaxing": "Ti, N at 1.2 Å, Ti at 2.3 Å", "on_the_relaxed_bare_face": "each element's outermost atom lies at a depth of 0.0 Å for Ti, 1.2 Å for N and 4.6 Å for Ga", "note": "The lattice lengths are the unstrained crystal's, and the bare levels the strained film's.", "bare_work_function_eV": 4.92}, "fit": "9 cells of Ti₂GaN(0001) on 4 of CdSe(0001)A, with [2-1-10] along [11-20], in 64.9 Å² and 128 atoms; the film is strained by −3.6% and −3.6% in the plane and +2.1% along its normal", "values": {"electron_barrier_eV": 0.04, "hole_barrier_eV": 1.42, "work_of_separation_J_per_m2": 2.71, "shortest_distance_across_A": 2.47, "interface_dipole_eV": 0.59}, "standard_errors": {"electron_barrier_eV": 0.2, "hole_barrier_eV": 0.2, "interface_dipole_eV": 0.2}, "definitions": {"electron_barrier_eV": "The substrate's conduction edge less the Fermi level.", "hole_barrier_eV": "The Fermi level less the substrate's valence edge.", "work_of_separation_J_per_m2": "The energy to part the interface into two relaxed slabs, with the film still strained.", "shortest_distance_across_A": "The shortest distance between an atom of the substrate and one of the film.", "interface_dipole_eV": "How far joining raises the film's levels against the substrate's, from where a common vacuum level puts them.", "standard_errors": "Rough allowances for tied endings, a field in a slab, charge in r²SCAN's bands or a semimetal's gap on the k-mesh. They aren't statistical, and leave out the method's own error."}, "search": ["the learned potential PET-MAD, with D3's dispersion, relaxed 64 placings of 4 pairs of endings, and has a work of separation of 3.12 J/m² for this one", "CdSe(0001)A is made neutral by a partly filled outer plane, and ends, before relaxing and in 4 cells of its face, in Cd₃, Se₄ at 0.9 Å", "Ti₂GaN ends, before relaxing and in one cell of its face, in Ti, N at 1.2 Å, Ti at 2.3 Å"], "other_endings": [], "bonding": "shortest distance across 2.47 Å (Ti–Se, the film's atom first); contacts within 1.17 times their covalent radii and 0.7 Å of both atoms' shortest: Ti–Se 18.5 per nm² at 2.47–2.72 Å, Ti–Cd 13.9 per nm² at 2.86–3.10 Å", "structure": {"cell_A": [[8.657, 0.0, 0.0], [-4.328, 7.497, 0.0], [0.0, 0.0, 50.4]], "symbols": "Cd Se Se Se Se Cd Cd Cd Cd Se Se Se Se Cd Cd Cd Cd Se Se Se Se Cd Cd Cd Cd Se Se Se Se Cd Cd Cd Cd Se Se Se Se Cd Cd Cd Cd Se Se Se Se Cd Cd Cd Cd Se Se Se Se Cd Cd Cd Ga Ti N Ti Ga Ti N Ti Ga Ti N Ti Ga Ti N Ti Ga Ti N Ti Ga Ti N Ti Ga Ti N Ti Ga Ti N Ti Ga Ti N Ti Ga Ti N Ti Ga Ti N Ti Ga Ti N Ti Ga Ti N Ti Ga Ti N Ti Ga Ti N Ti Ga Ti N Ti Ga Ti N Ti Ga Ti N Ti", "substrate_atoms": 56, "positions_from_the_learned_potential_A": [[6.49, 3.73, 7.37], [6.5, 1.34, 8.4], [4.42, 4.94, 8.4], [2.17, 1.25, 8.16], [-0.09, 4.95, 8.39], [2.17, 6.24, 9.06], [4.15, 2.38, 9.37], [-2.16, 6.46, 9.37], [0.19, 2.4, 9.37], [2.16, 6.25, 11.78], [4.32, 2.49, 11.99], [-2.16, 6.26, 11.99], [0.01, 2.49, 11.99], [6.49, 1.25, 12.79], [4.33, 5.0, 12.79], [2.16, 1.25, 12.79], [0.0, 5.0, 12.79], [6.49, 1.25, 15.45], [4.33, 5.0, 15.45], [2.16, 1.25, 15.45], [0.0, 5.0, 15.45], [2.16, 6.25, 16.32], [4.33, 2.5, 16.32], [-2.16, 6.25, 16.32], [0.0, 2.5, 16.32], [2.16, 6.25, 18.97], [4.33, 2.5, 18.97], [-2.16, 6.25, 18.97], [0.0, 2.5, 18.97], [6.49, 1.25, 19.84], [4.33, 5.0, 19.84], [2.16, 1.25, 19.84], [0.0, 5.0, 19.84], [6.49, 1.25, 22.5], [4.33, 5.0, 22.5], [2.16, 1.25, 22.5], [0.0, 5.0, 22.5], [2.16, 6.25, 23.37], [4.33, 2.5, 23.37], [-2.16, 6.25, 23.37], [0.0, 2.5, 23.37], [2.02, 6.19, 26.01], [4.36, 2.53, 26.02], [-2.16, 6.17, 26.07], [0.01, 2.46, 26.07], [6.5, 1.18, 26.98], [4.18, 5.03, 26.91], [2.22, 1.21, 26.7], [-0.04, 4.91, 27.06], [1.86, 5.93, 29.84], [3.77, 3.44, 29.81], [2.18, 0.8, 29.7], [-1.0, 4.21, 29.77], [5.11, 1.03, 29.38], [5.07, 5.89, 29.37], [7.9, 1.17, 29.4], [2.09, 5.92, 43.03], [0.65, 5.09, 40.84], [0.65, 6.75, 39.65], [2.09, 5.92, 38.46], [0.65, 5.09, 36.29], [2.09, 5.92, 34.12], [0.65, 6.74, 32.94], [0.6, 5.06, 31.75], [4.98, 5.92, 43.03], [3.53, 5.09, 40.84], [3.53, 6.75, 39.65], [4.97, 5.92, 38.46], [3.53, 5.09, 36.29], [4.97, 5.93, 34.12], [3.53, 6.76, 32.93], [3.52, 5.1, 31.72], [-0.8, 5.92, 43.03], [-2.24, 5.09, 40.84], [-2.24, 6.75, 39.65], [-0.8, 5.92, 38.46], [-2.24, 5.09, 36.29], [-0.8, 5.93, 34.14], [-2.24, 6.76, 32.95], [-2.24, 5.08, 31.8], [3.53, 3.42, 43.03], [2.09, 2.59, 40.84], [2.09, 4.25, 39.65], [3.53, 3.42, 38.46], [2.09, 2.59, 36.29], [3.52, 3.42, 34.12], [2.09, 4.26, 32.91], [2.11, 2.58, 31.68], [6.42, 3.42, 43.03], [4.98, 2.59, 40.84], [4.97, 4.25, 39.65], [6.42, 3.42, 38.46], [4.98, 2.59, 36.29], [6.41, 3.42, 34.15], [4.97, 4.26, 32.95], [4.98, 2.58, 31.82], [0.65, 3.42, 43.03], [-0.79, 2.59, 40.84], [-0.8, 4.25, 39.65], [0.65, 3.42, 38.46], [-0.79, 2.59, 36.29], [0.66, 3.42, 34.12], [-0.81, 4.25, 33.01], [-0.8, 2.61, 31.8], [4.98, 0.92, 43.03], [3.53, 0.09, 40.84], [3.53, 1.76, 39.65], [4.97, 0.92, 38.46], [3.53, 0.09, 36.29], [4.97, 0.92, 34.13], [3.52, 1.76, 32.92], [3.54, 0.09, 31.77], [7.86, 0.92, 43.03], [6.42, 0.09, 40.84], [6.42, 1.76, 39.65], [7.86, 0.92, 38.46], [6.42, 0.09, 36.29], [7.87, 0.92, 34.12], [6.43, 1.75, 32.98], [6.41, 0.09, 31.76], [2.09, 0.92, 43.03], [0.65, 0.09, 40.84], [0.65, 1.76, 39.65], [2.09, 0.92, 38.46], [0.65, 0.09, 36.29], [2.09, 0.93, 34.11], [0.65, 1.76, 32.93], [0.66, 0.09, 31.73]], "relaxed_positions_A": [[6.49, 3.73, 7.37], [6.5, 1.34, 8.4], [4.42, 4.94, 8.4], [2.17, 1.25, 8.16], [-0.09, 4.95, 8.39], [2.17, 6.24, 9.06], [4.15, 2.38, 9.37], [-2.16, 6.46, 9.37], [0.19, 2.4, 9.37], [2.16, 6.25, 11.78], [4.32, 2.49, 11.99], [-2.16, 6.26, 11.99], [0.01, 2.49, 11.99], [6.49, 1.25, 12.79], [4.33, 5.0, 12.79], [2.16, 1.25, 12.79], [0.0, 5.0, 12.79], [6.49, 1.25, 15.45], [4.33, 5.0, 15.45], [2.16, 1.25, 15.45], [0.0, 5.0, 15.45], [2.16, 6.25, 16.32], [4.33, 2.5, 16.32], [-2.16, 6.25, 16.32], [0.0, 2.5, 16.32], [2.16, 6.25, 18.97], [4.33, 2.5, 18.97], [-2.16, 6.25, 18.97], [0.0, 2.5, 18.97], [6.49, 1.25, 19.84], [4.33, 5.0, 19.84], [2.16, 1.25, 19.84], [0.0, 5.0, 19.84], [6.49, 1.25, 22.5], [4.33, 5.0, 22.5], [2.16, 1.25, 22.5], [0.0, 5.0, 22.5], [2.16, 6.25, 23.37], [4.33, 2.5, 23.37], [-2.16, 6.25, 23.37], [0.0, 2.5, 23.37], [1.97, 6.21, 25.97], [4.38, 2.64, 26.0], [-2.08, 6.23, 26.01], [0.03, 2.46, 26.06], [6.47, 1.21, 26.95], [4.21, 5.2, 26.9], [2.28, 1.25, 26.63], [-0.05, 4.9, 27.11], [1.82, 5.97, 29.9], [3.69, 3.45, 29.86], [2.21, 0.79, 29.73], [-1.02, 4.22, 29.78], [5.16, 1.14, 29.39], [5.08, 5.88, 29.37], [7.93, 1.09, 29.38], [2.07, 5.91, 43.11], [0.63, 5.08, 40.92], [0.63, 6.74, 39.74], [2.07, 5.91, 38.54], [0.63, 5.08, 36.38], [2.08, 5.91, 34.17], [0.64, 6.73, 32.99], [0.58, 5.05, 31.82], [4.96, 5.91, 43.11], [3.52, 5.08, 40.92], [3.51, 6.74, 39.74], [4.96, 5.91, 38.54], [3.52, 5.08, 36.38], [4.94, 5.92, 34.17], [3.53, 6.75, 32.95], [3.51, 5.08, 31.77], [-0.81, 5.91, 43.11], [-2.26, 5.08, 40.92], [-2.26, 6.74, 39.74], [-0.82, 5.91, 38.54], [-2.26, 5.08, 36.38], [-0.8, 5.92, 34.2], [-2.25, 6.74, 33.0], [-2.23, 5.06, 31.87], [3.51, 3.41, 43.11], [2.07, 2.58, 40.92], [2.07, 4.24, 39.74], [3.51, 3.41, 38.54], [2.07, 2.58, 36.38], [3.51, 3.41, 34.16], [2.07, 4.24, 32.97], [2.08, 2.55, 31.74], [6.4, 3.41, 43.11], [4.96, 2.58, 40.92], [4.96, 4.24, 39.74], [6.4, 3.41, 38.54], [4.96, 2.58, 36.38], [6.39, 3.41, 34.21], [4.96, 4.25, 33.0], [4.97, 2.59, 31.85], [0.63, 3.41, 43.11], [-0.81, 2.58, 40.92], [-0.81, 4.24, 39.74], [0.63, 3.41, 38.54], [-0.81, 2.58, 36.38], [0.65, 3.4, 34.17], [-0.82, 4.23, 33.06], [-0.83, 2.59, 31.84], [4.96, 0.91, 43.11], [3.52, 0.08, 40.92], [3.51, 1.74, 39.74], [4.96, 0.91, 38.54], [3.52, 0.08, 36.38], [4.95, 0.9, 34.18], [3.51, 1.74, 32.96], [3.52, 0.06, 31.78], [7.84, 0.91, 43.11], [6.4, 0.08, 40.92], [6.4, 1.74, 39.74], [7.84, 0.91, 38.54], [6.4, 0.08, 36.38], [7.85, 0.9, 34.18], [6.41, 1.75, 33.03], [6.4, 0.09, 31.82], [2.07, 0.91, 43.11], [0.63, 0.08, 40.92], [0.63, 1.74, 39.74], [2.07, 0.91, 38.54], [0.63, 0.08, 36.38], [2.08, 0.91, 34.16], [0.63, 1.75, 32.98], [0.67, 0.09, 31.78]], "largest_force_eV_per_A": 0.024}, "notes_on_the_results": {"warnings": ["Alone, the slab of CdSe carries a field, by which its bare levels were moved 0.18 eV.", "CdSe's bare levels, and so the dipole, are those of its partly filled plane, and may be far from a real surface's. So may the line-up, where the crystals hardly bond.", "The Fermi level has reached r²SCAN's own conduction band, whose carriers hold it back, so the barriers are less sure. The edges are read just behind the relaxed atoms.", "The joined cell has rearranged, moving an atom of Se in CdSe by 2.8 Å, and another search could end elsewhere."]}, "run_times": ["structure search with the learned potential PET-MAD and D3 (128 atoms): 318 s on 16 vCPUs (AMD EPYC).", "r²SCAN+rVV10 potentials and edges of a bulk crystal in our DFT code (4 atoms): 6 s on 16 vCPUs (AMD EPYC).", "HSE06 band edges of a bulk crystal in our DFT code (4 atoms): 26 s on 16 vCPUs (Intel Xeon).", "r²SCAN+rVV10 relaxation of a slab in our DFT code, 3 runs (56 to 128 atoms): 49 to 651 s each on 16 vCPUs (AMD EPYC).", "r²SCAN+rVV10 single point of a slab in our DFT code, 3 runs (56 to 128 atoms): 61 to 466 s each on 16 vCPUs (AMD EPYC, Intel Xeon)."]}